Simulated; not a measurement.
{"series": "Adsorption of HCl on α-Al₂O₃(0001), beyond DFT", "what_changes": "how the surface is ended", "about": "These values are gathered from the members' own records, and the series may have further members that aren't given here. A pair of members is compared in the methods that have both. The methods disagree on it if two put it in opposite orders, each by more than any stated margin, and it's otherwise too close to tell if one is within that margin. Signs are counted likewise. A percentage is null where the mean size is within the margin. Agreement between methods doesn't show that they're right.", "quantities": [{"quantity": "adsorption energy, in eV", "methods_and_checks": ["Plane-wave PAW DFT, with one adsorbate in a periodic slab's cell. A learned potential proposed the poses, r²SCAN+rVV10 relaxed the best, and the other functionals took its lowest structure, which they relaxed again on metals and left as it was elsewhere, so another form may be lower in them. Each value is for the lowest structure found in which the adsorbate stays whole, counted from the clean slab and the free adsorbate, and is negative for binding. A member that reacted in every start, or in effect in its lowest structure, is missing. Reactions weren't searched for and no barrier was calculated, so a member with no remark on a lower product may be only metastable too. Members can also differ in their cell, as each one's coverage shows, and unlike surfaces in their slab's thickness and in how fully they're ended. The methods beyond DFT are single points on r²SCAN+rVV10's structures. The RPA takes the whole slab and PBEsol's orbitals, and rSE adds renormalised single excitations. A CCSD(T)-corrected value is RPA+rSE's on the slab, or failing that r²SCAN+rVV10's, plus CCSD(T)'s difference from it on a capped cluster."], "members": [{"member": "fluorinated α-Al₂O₃(0001), with 15.3 bridging F per nm²", "note": "0.7 per nm²; no bond to the surface; in r²SCAN+rVV10 its class is unchecked against measurements; in RPA+rSE its class is unchecked against measurements", "RPA+rSE": -0.13, "RPA": -0.09, "r²SCAN+rVV10": -0.15, "rev-vdW-DF2": -0.13, "RPBE-D3": -0.17, "HSE06-D3": -0.18, "ωB97M-V": -0.15}, {"member": "hydroxylated α-Al₂O₃(0001), with 15.3 bridging OH per nm²", "note": "0.7 per nm²; hydrogen-bonded; the search also met a lower product of a reaction, at -1.04 eV in r²SCAN+rVV10; in r²SCAN+rVV10 its class is unchecked against measurements; in RPA+rSE its class is unchecked against measurements", "RPA+rSE": -0.36, "RPA": -0.25, "r²SCAN+rVV10": -0.5, "rev-vdW-DF2": -0.45, "RPBE-D3": -0.46, "HSE06-D3": -0.51, "ωB97M-V": -0.38}], "agreement": {"margin": 0.05, "all methods": {"on_each_member's_sign": {"agree": 2, "disagree": 0}, "on_each_pair's_order": {"agree": 1, "disagree": 0}}, "RPA against RPA+rSE": {"on_each_member's_sign": {"agree": 2, "disagree": 0}, "on_each_pair's_order": {"agree": 1, "disagree": 0}, "mean_difference": 0.075, "mean_absolute_difference_as_percent_of_the_mean_size": 30.6, "mean_absolute_difference_in_changes_between_members_as_percent_of_their_mean_size": 30.4}, "r²SCAN+rVV10 against RPA+rSE": {"on_each_member's_sign": {"agree": 2, "disagree": 0}, "on_each_pair's_order": {"agree": 1, "disagree": 0}, "mean_difference": -0.08, "mean_absolute_difference_as_percent_of_the_mean_size": 32.7, "mean_absolute_difference_in_changes_between_members_as_percent_of_their_mean_size": 52.2}, "rev-vdW-DF2 against RPA+rSE": {"on_each_member's_sign": {"agree": 2, "disagree": 0}, "on_each_pair's_order": {"agree": 1, "disagree": 0}, "mean_difference": -0.045, "mean_absolute_difference_as_percent_of_the_mean_size": 18.4, "mean_absolute_difference_in_changes_between_members_as_percent_of_their_mean_size": 39.1}, "RPBE-D3 against RPA+rSE": {"on_each_member's_sign": {"agree": 2, "disagree": 0}, "on_each_pair's_order": {"agree": 1, "disagree": 0}, "mean_difference": -0.07, "mean_absolute_difference_as_percent_of_the_mean_size": 28.6, "mean_absolute_difference_in_changes_between_members_as_percent_of_their_mean_size": 26.1}, "HSE06-D3 against RPA+rSE": {"on_each_member's_sign": {"agree": 2, "disagree": 0}, "on_each_pair's_order": {"agree": 1, "disagree": 0}, "mean_difference": -0.1, "mean_absolute_difference_as_percent_of_the_mean_size": 40.8, "mean_absolute_difference_in_changes_between_members_as_percent_of_their_mean_size": 43.5}, "ωB97M-V against RPA+rSE": {"on_each_member's_sign": {"agree": 2, "disagree": 0}, "on_each_pair's_order": {"agree": 1, "disagree": 0}, "mean_difference": -0.02, "mean_absolute_difference_as_percent_of_the_mean_size": 8.2, "mean_absolute_difference_in_changes_between_members_as_percent_of_their_mean_size": 0.0}}}]}